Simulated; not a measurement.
{"series": "Nb clusters on Mo(110)", "what_changes": "the number of atoms", "about": "These values are gathered from the members' own records, and the series may have further members that aren't given here. A pair of members is compared in the methods that have both. The methods disagree on it if two put it in opposite orders, each by more than any stated margin, and it's otherwise too close to tell if one is within that margin. Signs are counted likewise. A percentage is null where the mean size is within the margin. Agreement between methods doesn't show that they're right.", "quantities": [{"quantity": "binding of the last atom, against a lone adatom, in eV", "methods_and_checks": ["Slab DFT in our DFT code, on the lowest flat and heaped clusters that a search with learned potentials and DFT found. Each semilocal method relaxed those, and any hybrid's or VASP's values are single points. A positive binding is a gain. One that breaks or much stretches a bond of the slab counts as reacted, and is used only where no other was found, or where most clusters react. A cluster is heaped if an atom sits on top of others, or stands over 1.2 Å above one and clearly further from the slab, so an upright one counts. Any other is called flat, and can be tilted, puckered or even three-dimensional. Either may be a saddle. This method missed our own marks against measurements. In r²SCAN+rVV10, dimers' binding on metals had a median error of 47% (0.09 eV; always guessing the measured median gives 34%), too strong in 6 of 14, with the right sign in 10 of 11 changes over 0.1 eV. Lone atoms' binding, nearly all on metals, had a median error of 26% (0.53 eV; always guessing the measured median gives 15%), too strong in 21 of 26, with the right sign in 48 of 62 changes over 0.1 eV. Whether the flat cluster of six is the lower gave the observed wetting in 50 of 59 pairs, and wrongly said 'wets' in 9 and 'does not wet' in 0, while guessing that metals alone are wetted gets 50. No nitride, silica or passivated face was among these. The search can miss a form's lowest cluster, and the slab, its mesh or a sheet's cell can be too small. A search of twice the effort from another seed, on 25 random pairs whose surface mostly stays intact, ended over 0.1 eV lower for 8 of 129 structures and as much higher for 1 (by at most 1.2 eV, or 11% of that one's binding against free atoms). It found 6 forms that the first hadn't, and missed 3. With a denser mesh (and a metal one layer thicker) or a wider sheet, the binding per atom of 12 clusters of four against free atoms moved by at most 0.09 eV (2%). Heaped less flat moved by at most 0.11 eV (10% of its mean size), but for one case whose new search missed the lowest heap, by 2.0 eV."], "members": [{"member": "2 atoms", "note": "Its own record lists doubts.", "r²SCAN+rVV10": 0.53, "RPBE": 0.52, "PBEsol": 0.62}, {"member": "3 atoms", "note": "Its own record lists doubts.", "r²SCAN+rVV10": 0.72, "RPBE": 0.64, "PBEsol": 0.76}, {"member": "4 atoms", "note": "Its own record lists doubts.", "r²SCAN+rVV10": 0.9, "RPBE": 0.88, "PBEsol": 1.05}, {"member": "5 atoms", "note": "Its own record lists doubts.", "r²SCAN+rVV10": 0.43, "RPBE": 0.36, "PBEsol": 0.5}, {"member": "6 atoms", "note": "Its own record lists doubts.", "r²SCAN+rVV10": 0.96, "RPBE": 0.89, "PBEsol": 1.06}], "agreement": {"margin": 0.05, "all methods": {"on_each_member's_sign": {"agree": 5, "disagree": 0}, "on_each_pair's_order": {"agree": 9, "disagree": 0, "too_close_to_tell": 1}}, "RPBE against r²SCAN+rVV10": {"on_each_member's_sign": {"agree": 5, "disagree": 0}, "on_each_pair's_order": {"agree": 9, "disagree": 0, "too_close_to_tell": 1}, "mean_difference": -0.05, "mean_absolute_difference_as_percent_of_the_mean_size": 7.1, "mean_absolute_difference_in_changes_between_members_as_percent_of_their_mean_size": 13.3}, "PBEsol against r²SCAN+rVV10": {"on_each_member's_sign": {"agree": 5, "disagree": 0}, "on_each_pair's_order": {"agree": 9, "disagree": 0, "too_close_to_tell": 1}, "mean_difference": 0.09, "mean_absolute_difference_as_percent_of_the_mean_size": 12.7, "mean_absolute_difference_in_changes_between_members_as_percent_of_their_mean_size": 17.5}}}, {"quantity": "energy per atom over the bulk metal, in eV", "methods_and_checks": ["Slab DFT in our DFT code, on the lowest flat and heaped clusters that a search with learned potentials and DFT found. Each semilocal method relaxed those, and any hybrid's or VASP's values are single points. A positive binding is a gain. One that breaks or much stretches a bond of the slab counts as reacted, and is used only where no other was found, or where most clusters react. A cluster is heaped if an atom sits on top of others, or stands over 1.2 Å above one and clearly further from the slab, so an upright one counts. Any other is called flat, and can be tilted, puckered or even three-dimensional. Either may be a saddle. This method missed our own marks against measurements. In r²SCAN+rVV10, dimers' binding on metals had a median error of 47% (0.09 eV; always guessing the measured median gives 34%), too strong in 6 of 14, with the right sign in 10 of 11 changes over 0.1 eV. Lone atoms' binding, nearly all on metals, had a median error of 26% (0.53 eV; always guessing the measured median gives 15%), too strong in 21 of 26, with the right sign in 48 of 62 changes over 0.1 eV. Whether the flat cluster of six is the lower gave the observed wetting in 50 of 59 pairs, and wrongly said 'wets' in 9 and 'does not wet' in 0, while guessing that metals alone are wetted gets 50. No nitride, silica or passivated face was among these. The search can miss a form's lowest cluster, and the slab, its mesh or a sheet's cell can be too small. A search of twice the effort from another seed, on 25 random pairs whose surface mostly stays intact, ended over 0.1 eV lower for 8 of 129 structures and as much higher for 1 (by at most 1.2 eV, or 11% of that one's binding against free atoms). It found 6 forms that the first hadn't, and missed 3. With a denser mesh (and a metal one layer thicker) or a wider sheet, the binding per atom of 12 clusters of four against free atoms moved by at most 0.09 eV (2%). Heaped less flat moved by at most 0.11 eV (10% of its mean size), but for one case whose new search missed the lowest heap, by 2.0 eV."], "members": [{"member": "2 atoms", "note": "Its own record lists doubts.", "r²SCAN+rVV10": 0.49, "RPBE": 0.43, "PBEsol": 0.55}, {"member": "3 atoms", "note": "Its own record lists doubts.", "r²SCAN+rVV10": 0.34, "RPBE": 0.3, "PBEsol": 0.4}, {"member": "4 atoms", "note": "Its own record lists doubts.", "r²SCAN+rVV10": 0.21, "RPBE": 0.18, "PBEsol": 0.25}, {"member": "5 atoms", "note": "Its own record lists doubts.", "r²SCAN+rVV10": 0.24, "RPBE": 0.21, "PBEsol": 0.27}, {"member": "6 atoms", "note": "Its own record lists doubts.", "r²SCAN+rVV10": 0.16, "RPBE": 0.14, "PBEsol": 0.2}], "agreement": {"margin": 0.04, "all methods": {"on_each_member's_sign": {"agree": 5, "disagree": 0}, "on_each_pair's_order": {"agree": 8, "disagree": 0, "too_close_to_tell": 2}}, "RPBE against r²SCAN+rVV10": {"on_each_member's_sign": {"agree": 5, "disagree": 0}, "on_each_pair's_order": {"agree": 8, "disagree": 0, "too_close_to_tell": 2}, "mean_difference": -0.036, "mean_absolute_difference_as_percent_of_the_mean_size": 12.5, "mean_absolute_difference_in_changes_between_members_as_percent_of_their_mean_size": 11.4}, "PBEsol against r²SCAN+rVV10": {"on_each_member's_sign": {"agree": 5, "disagree": 0}, "on_each_pair's_order": {"agree": 9, "disagree": 0, "too_close_to_tell": 1}, "mean_difference": 0.046, "mean_absolute_difference_as_percent_of_the_mean_size": 16.0, "mean_absolute_difference_in_changes_between_members_as_percent_of_their_mean_size": 10.1}}}, {"quantity": "heaped less flat, for the whole cluster (positive if flat is lower), in eV", "methods_and_checks": ["Slab DFT in our DFT code, on the lowest flat and heaped clusters that a search with learned potentials and DFT found. Each semilocal method relaxed those, and any hybrid's or VASP's values are single points. A positive binding is a gain. One that breaks or much stretches a bond of the slab counts as reacted, and is used only where no other was found, or where most clusters react. A cluster is heaped if an atom sits on top of others, or stands over 1.2 Å above one and clearly further from the slab, so an upright one counts. Any other is called flat, and can be tilted, puckered or even three-dimensional. Either may be a saddle. This method missed our own marks against measurements. In r²SCAN+rVV10, dimers' binding on metals had a median error of 47% (0.09 eV; always guessing the measured median gives 34%), too strong in 6 of 14, with the right sign in 10 of 11 changes over 0.1 eV. Lone atoms' binding, nearly all on metals, had a median error of 26% (0.53 eV; always guessing the measured median gives 15%), too strong in 21 of 26, with the right sign in 48 of 62 changes over 0.1 eV. Whether the flat cluster of six is the lower gave the observed wetting in 50 of 59 pairs, and wrongly said 'wets' in 9 and 'does not wet' in 0, while guessing that metals alone are wetted gets 50. No nitride, silica or passivated face was among these. The search can miss a form's lowest cluster, and the slab, its mesh or a sheet's cell can be too small. A search of twice the effort from another seed, on 25 random pairs whose surface mostly stays intact, ended over 0.1 eV lower for 8 of 129 structures and as much higher for 1 (by at most 1.2 eV, or 11% of that one's binding against free atoms). It found 6 forms that the first hadn't, and missed 3. With a denser mesh (and a metal one layer thicker) or a wider sheet, the binding per atom of 12 clusters of four against free atoms moved by at most 0.09 eV (2%). Heaped less flat moved by at most 0.11 eV (10% of its mean size), but for one case whose new search missed the lowest heap, by 2.0 eV."], "members": [{"member": "4 atoms", "note": "Its own record lists doubts.", "r²SCAN+rVV10": 2.78, "RPBE": 2.49, "PBEsol": 2.72}, {"member": "5 atoms", "note": "Its own record lists doubts.", "r²SCAN+rVV10": 1.2, "RPBE": 1.13, "PBEsol": 1.25}, {"member": "6 atoms", "note": "Its own record lists doubts.", "r²SCAN+rVV10": 1.63, "RPBE": 1.47, "PBEsol": 1.62}], "agreement": {"margin": 0.05, "all methods": {"on_each_member's_sign": {"agree": 3, "disagree": 0}, "on_each_pair's_order": {"agree": 3, "disagree": 0}}, "RPBE against r²SCAN+rVV10": {"on_each_member's_sign": {"agree": 3, "disagree": 0}, "on_each_pair's_order": {"agree": 3, "disagree": 0}, "mean_difference": -0.173, "mean_absolute_difference_as_percent_of_the_mean_size": 9.3, "mean_absolute_difference_in_changes_between_members_as_percent_of_their_mean_size": 13.9}, "PBEsol against r²SCAN+rVV10": {"on_each_member's_sign": {"agree": 3, "disagree": 0}, "on_each_pair's_order": {"agree": 3, "disagree": 0}, "mean_difference": -0.00667, "mean_absolute_difference_as_percent_of_the_mean_size": 2.1, "mean_absolute_difference_in_changes_between_members_as_percent_of_their_mean_size": 7.0}}}]}